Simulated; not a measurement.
{"series": "Core-level shifts of F in Hf₀.₅Zr₀.₅O₂ in hafnia's polar orthorhombic form, with Hf and Zr in alternate (001) planes", "what_changes": "its site, its partner and the charge", "about": "These values are gathered from the members' own records, and the series may have further members that aren't given here. A pair of members is compared in the methods that have both. The methods disagree on it if two put it in opposite orders, each by more than any stated margin, and it's otherwise too close to tell if one is within that margin. Signs are counted likewise. A percentage is null where the mean size is within the margin. Agreement between methods doesn't show that they're right.", "quantities": [{"quantity": "its F 1s shift, against the line of F_O(+1) in the same crystal, in eV", "methods_and_checks": ["Each is a ΔSCF shift in VASP, with a whole core hole, on r²SCAN's structure in a cell of 144 sites, and is positive for a higher binding energy. A small v is a vacancy. This method missed its lab check: r²SCAN's shifts of hosts' atoms were a mean 56% off those measured for the same bonds at surfaces, at interfaces and in films, mostly too large at charged defects and too small at neutral ones, and its shifts of guests were 89% off. That of Si–H in silicon had the wrong sign, and no metal's line was checked."], "members": [{"member": "Al_Hf–F_O(-2)", "note": "The F has 1 Al at 1.92 Å, 1 Hf at 2.37 Å and 1 Zr at 2.63 Å. The site of O that holds F is of kind 3 of 4, which has 2 Hf at 2.04 to 2.13 Å and 1 Zr at 2.17 Å in the perfect crystal.", "r²SCAN": -1.18, "HSE06": -1.29, "PBEsol": -1.13}, {"member": "Al_Hf–F_O(0)", "note": "The F has 1 Al at 1.99 Å, 1 Hf at 2.39 Å, 1 Zr at 2.44 Å and 1 O at 2.54 Å. The site of O that holds F is of kind 3 of 4, which has 2 Hf at 2.04 to 2.13 Å and 1 Zr at 2.17 Å in the perfect crystal.", "r²SCAN": -0.81, "HSE06": -0.87, "PBEsol": -0.79}, {"member": "Al_Zr–F_O(-2)", "note": "The F has 1 Al at 1.92 Å, 1 Hf at 2.40 Å and 1 Zr at 2.47 Å. The site of O that holds F is of kind 4 of 4, which has 2 Zr at 2.04 to 2.16 Å and 1 Hf at 2.13 Å in the perfect crystal.", "r²SCAN": -1.28, "HSE06": -1.42, "PBEsol": -1.19}, {"member": "Al_Zr–F_O(0)", "note": "The F has 1 Al at 1.98 Å, 1 Hf at 2.39 Å, 1 Zr at 2.44 Å and 1 O at 2.54 Å. The site of O that holds F is of kind 4 of 4, which has 2 Zr at 2.04 to 2.16 Å and 1 Hf at 2.13 Å in the perfect crystal.", "r²SCAN": -0.75, "HSE06": -0.81, "PBEsol": -0.73}, {"member": "C_O–F_O(+1)", "note": "The F has 2 Hf at 2.14 to 2.21 Å, 1 Zr at 2.46 Å and 4 O at 2.53 to 2.75 Å. The site of O that holds C is of kind 4 of 4, which has 2 Zr at 2.04 to 2.16 Å and 1 Hf at 2.13 Å in the perfect crystal. The site of O that holds F is of kind 3 of 4, which has 2 Hf at 2.04 to 2.13 Å and 1 Zr at 2.17 Å in the perfect crystal.", "r²SCAN": -0.3, "HSE06": -0.32, "PBEsol": -0.28}, {"member": "C_O–F_O(-1)", "note": "The F has 2 Zr at 2.09 to 2.37 Å, 1 Hf at 2.27 Å, 1 C at 2.59 Å and 3 O at 2.66 to 2.69 Å. The site of O that holds C is of kind 1 of 4, which has 2 Hf at 2.12 to 2.24 Å and 2 Zr at 2.15 to 2.26 Å in the perfect crystal. The site of O that holds F is of kind 4 of 4, which has 2 Zr at 2.03 to 2.16 Å and 1 Hf at 2.13 Å in the perfect crystal.", "r²SCAN": -0.61, "HSE06": -0.63, "PBEsol": -0.57}, {"member": "C_O–F_O(-3)", "note": "The F has 2 Hf at 2.13 to 2.43 Å, 1 Zr at 2.14 Å and 6 O at 2.41 to 2.73 Å. The site of O that holds C is of kind 1 of 4, which has 2 Hf at 2.12 to 2.24 Å and 2 Zr at 2.15 to 2.26 Å in the perfect crystal. The site of O that holds F is of kind 3 of 4, which has 2 Hf at 2.04 to 2.13 Å and 1 Zr at 2.17 Å in the perfect crystal.", "r²SCAN": -0.76, "HSE06": -0.79, "PBEsol": -0.72}, {"member": "F_O(-1)", "note": "The F has 2 Zr at 2.21 to 2.24 Å, 1 Hf at 2.26 Å and 6 O at 2.44 to 2.84 Å. The site of O that holds F is of kind 4 of 4, which has 2 Zr at 2.03 to 2.16 Å and 1 Hf at 2.13 Å in the perfect crystal.", "r²SCAN": -0.5, "HSE06": -0.53, "PBEsol": -0.45}, {"member": "F_O–F_O(-2), its first F", "note": "The F has 1 Hf at 2.10 Å, 2 Zr at 2.12 to 2.31 Å, 4 O at 2.45 to 2.72 Å and 1 F at 2.53 Å. The site of O that holds F is of kind 4 of 4, which has 2 Zr at 2.04 to 2.16 Å and 1 Hf at 2.13 Å in the perfect crystal. The site of O that holds F is of kind 4 of 4, which has 2 Zr at 2.03 to 2.16 Å and 1 Hf at 2.13 Å in the perfect crystal.", "r²SCAN": -0.64, "HSE06": -0.69, "PBEsol": -0.5}, {"member": "F_O–F_O(-2), its second F", "note": "The F has 1 Hf at 2.16 Å, 2 Zr at 2.20 to 2.37 Å, 4 O at 2.52 to 2.75 Å and 1 F at 2.53 Å. The site of O that holds F is of kind 4 of 4, which has 2 Zr at 2.04 to 2.16 Å and 1 Hf at 2.13 Å in the perfect crystal. The site of O that holds F is of kind 4 of 4, which has 2 Zr at 2.03 to 2.16 Å and 1 Hf at 2.13 Å in the perfect crystal.", "r²SCAN": -0.8, "HSE06": -0.84, "PBEsol": -0.72}, {"member": "F_O–Ga_Hf(0)", "note": "The F has 1 Hf at 2.07 Å, 1 Zr at 2.21 Å, 1 Ga at 2.42 Å and 3 O at 2.47 to 2.66 Å. The site of O that holds F is of kind 3 of 4, which has 2 Hf at 2.04 to 2.13 Å and 1 Zr at 2.17 Å in the perfect crystal.", "r²SCAN": -0.61, "HSE06": -0.62, "PBEsol": -0.59}, {"member": "F_O–H_i(-2)", "note": "The F has 1 Hf at 2.18 Å, 2 Zr at 2.24 to 2.33 Å and 5 O at 2.52 to 2.72 Å. The site of O that holds F is of kind 4 of 4, which has 2 Zr at 2.04 to 2.16 Å and 1 Hf at 2.13 Å in the perfect crystal.", "r²SCAN": -0.85, "HSE06": -0.87, "PBEsol": -0.76}, {"member": "F_O–H_i(0)", "note": "The F has 2 Hf at 2.13 to 2.75 Å, 2 Zr at 2.15 to 2.52 Å and 6 O at 2.47 to 2.71 Å. The site of O that holds F is of kind 4 of 4, which has 2 Zr at 2.04 to 2.16 Å and 1 Hf at 2.13 Å in the perfect crystal.", "r²SCAN": -0.6, "HSE06": -0.59, "PBEsol": -0.53}, {"member": "F_O–La_Hf(-2)", "note": "The F has 2 Zr at 2.17 Å, 1 La at 2.47 Å and 5 O at 2.57 to 2.77 Å. The site of O that holds F is of kind 4 of 4, which has 2 Zr at 2.04 to 2.16 Å and 1 Hf at 2.13 Å in the perfect crystal.", "r²SCAN": -0.71, "HSE06": -0.73, "PBEsol": -0.64}, {"member": "F_O–La_Hf(0)", "note": "The F has 1 Hf at 2.10 Å, 1 Zr at 2.26 Å, 1 La at 2.44 Å and 3 O at 2.57 to 2.71 Å. The site of O that holds F is of kind 3 of 4, which has 2 Hf at 2.04 to 2.13 Å and 1 Zr at 2.17 Å in the perfect crystal.", "r²SCAN": -0.19, "HSE06": -0.17, "PBEsol": -0.17}, {"member": "F_O–La_Zr(0)", "note": "The F has 1 Hf at 2.11 Å, 1 Zr at 2.21 Å, 1 La at 2.27 Å and 4 O at 2.33 to 2.70 Å. The site of O that holds F is of kind 4 of 4, which has 2 Zr at 2.04 to 2.16 Å and 1 Hf at 2.13 Å in the perfect crystal.", "r²SCAN": -0.06, "HSE06": -0.03, "PBEsol": -0.02}, {"member": "F_O–Mg_Hf(-1)", "note": "The F has 1 Mg at 2.09 Å, 1 Hf at 2.25 Å, 1 Zr at 2.29 Å and 3 O at 2.52 to 2.68 Å. The site of O that holds F is of kind 3 of 4, which has 2 Hf at 2.04 to 2.13 Å and 1 Zr at 2.17 Å in the perfect crystal.", "r²SCAN": -0.88, "HSE06": -0.92, "PBEsol": -0.84}, {"member": "F_O–N_O(+2)", "note": "The F has 2 Hf at 2.15 to 2.23 Å, 1 Zr at 2.38 Å and 4 O at 2.51 to 2.71 Å. The site of O that holds F is of kind 3 of 4, which has 2 Hf at 2.04 to 2.13 Å and 1 Zr at 2.17 Å in the perfect crystal. The site of O that holds N is of kind 4 of 4, which has 2 Zr at 2.04 to 2.16 Å and 1 Hf at 2.13 Å in the perfect crystal.", "r²SCAN": -0.02, "HSE06": -0.02, "PBEsol": -0.02}, {"member": "F_O–N_O(-2)", "note": "The F has 2 Zr at 2.23 to 2.28 Å, 1 Hf at 2.24 Å, 6 O at 2.49 to 2.83 Å and 1 N at 2.83 Å. The site of O that holds F is of kind 4 of 4, which has 2 Zr at 2.04 to 2.16 Å and 1 Hf at 2.13 Å in the perfect crystal. The site of O that holds N is of kind 1 of 4, which has 2 Hf at 2.12 to 2.24 Å and 2 Zr at 2.15 to 2.26 Å in the perfect crystal. With the hole the far atoms feel only part of the charge that they do of a hole in the perfect crystal (72% in r²SCAN and 66% in PBEsol). So some charge may have fallen towards that hole, or another final state may lie close by, and this shift is less sure.", "r²SCAN": -0.62, "HSE06": -0.62, "PBEsol": -0.59}, {"member": "F_O–N_O(0)", "note": "The F has 2 Zr at 2.12 to 2.33 Å, 1 Hf at 2.26 Å, 1 N at 2.53 Å and 3 O at 2.66 to 2.74 Å. The site of O that holds F is of kind 4 of 4, which has 2 Zr at 2.04 to 2.16 Å and 1 Hf at 2.13 Å in the perfect crystal. The site of O that holds N is of kind 1 of 4, which has 2 Hf at 2.12 to 2.24 Å and 2 Zr at 2.15 to 2.26 Å in the perfect crystal.", "r²SCAN": -0.29, "HSE06": -0.28, "PBEsol": -0.27}, {"member": "F_O–Sc_Hf(-2)", "note": "The F has 2 Zr at 2.20 to 2.25 Å, 1 Sc at 2.27 Å and 6 O at 2.53 to 2.83 Å. The site of O that holds F is of kind 4 of 4, which has 2 Zr at 2.04 to 2.16 Å and 1 Hf at 2.13 Å in the perfect crystal.", "r²SCAN": -0.96, "HSE06": -0.96, "PBEsol": -0.91}, {"member": "F_O–Sc_Hf(0)", "note": "The F has 1 Sc at 2.15 Å, 1 Hf at 2.25 Å, 1 Zr at 2.28 Å and 4 O at 2.49 to 2.76 Å. The site of O that holds F is of kind 3 of 4, which has 2 Hf at 2.04 to 2.13 Å and 1 Zr at 2.17 Å in the perfect crystal.", "r²SCAN": -0.49, "HSE06": -0.48, "PBEsol": -0.48}, {"member": "F_O–Si_Hf(+1)", "note": "The F has 1 Hf at 2.07 Å, 1 Zr at 2.19 Å and 1 O at 2.63 Å. The site of O that holds F is of kind 3 of 4, which has 2 Hf at 2.04 to 2.13 Å and 1 Zr at 2.17 Å in the perfect crystal.", "r²SCAN": -0.86, "HSE06": -0.87, "PBEsol": -0.82}, {"member": "F_O–Si_Hf(-1)", "note": "The F has 1 Hf at 2.10 Å, 2 Zr at 2.17 to 2.35 Å and 3 O at 2.43 to 2.51 Å. The site of O that holds F is of kind 2 of 4, which has 2 Hf at 2.13 to 2.25 Å and 2 Zr at 2.13 to 2.26 Å in the perfect crystal.", "r²SCAN": -0.83, "HSE06": -0.84, "PBEsol": -0.74}, {"member": "F_O–Sr_Hf(-1)", "note": "The F has 1 Hf at 2.15 Å, 1 Zr at 2.15 Å, 1 Sr at 2.26 Å and 5 O at 2.35 to 2.77 Å. The site of O that holds F is of kind 3 of 4, which has 2 Hf at 2.04 to 2.13 Å and 1 Zr at 2.17 Å in the perfect crystal.", "r²SCAN": -0.47, "HSE06": -0.47, "PBEsol": -0.43}, {"member": "F_O–Ta_Hf(-2)", "note": "The F has 2 Zr at 2.15 to 2.35 Å, 1 Hf at 2.18 Å and 6 O at 2.46 to 2.78 Å. The site of O that holds F is of kind 2 of 4, which has 2 Hf at 2.13 to 2.25 Å and 2 Zr at 2.13 to 2.26 Å in the perfect crystal.", "r²SCAN": -0.7, "HSE06": -0.7, "PBEsol": -0.65}, {"member": "F_O–Ti_Hf(+1)", "note": "The F has 1 Hf at 2.11 Å, 1 Zr at 2.27 Å, 1 Ti at 2.34 Å and 5 O at 2.45 to 2.71 Å. The site of O that holds F is of kind 3 of 4, which has 2 Hf at 2.04 to 2.13 Å and 1 Zr at 2.17 Å in the perfect crystal.", "r²SCAN": -0.37, "HSE06": -0.35, "PBEsol": -0.36}, {"member": "F_O–Y_Hf(-2)", "note": "The F has 2 Zr at 2.18 to 2.19 Å, 1 Y at 2.35 Å and 4 O at 2.51 to 2.66 Å. The site of O that holds F is of kind 4 of 4, which has 2 Zr at 2.04 to 2.16 Å and 1 Hf at 2.13 Å in the perfect crystal.", "r²SCAN": -0.7, "HSE06": -0.72, "PBEsol": -0.63}, {"member": "F_O–Y_Hf(0)", "note": "The F has 1 Y at 2.20 Å, 1 Hf at 2.22 Å, 1 Zr at 2.22 Å and 6 O at 2.41 to 2.77 Å. The site of O that holds F is of kind 3 of 4, which has 2 Hf at 2.04 to 2.13 Å and 1 Zr at 2.17 Å in the perfect crystal.", "r²SCAN": -0.16, "HSE06": -0.16, "PBEsol": -0.15}, {"member": "F_O–Y_Zr(-2)", "note": "The F has 1 Hf at 2.10 Å, 1 Y at 2.19 Å, 1 Zr at 2.32 Å and 5 O at 2.46 to 2.69 Å. The site of O that holds F is of kind 4 of 4, which has 2 Zr at 2.04 to 2.16 Å and 1 Hf at 2.13 Å in the perfect crystal.", "r²SCAN": -0.81, "HSE06": -0.89, "PBEsol": -0.7}, {"member": "F_O–Y_Zr(0)", "note": "The F has 1 Hf at 2.17 Å, 1 Y at 2.20 Å, 1 Zr at 2.26 Å and 6 O at 2.41 to 2.79 Å. The site of O that holds F is of kind 4 of 4, which has 2 Zr at 2.04 to 2.16 Å and 1 Hf at 2.13 Å in the perfect crystal.", "r²SCAN": -0.14, "HSE06": -0.14, "PBEsol": -0.12}, {"member": "F_O–v_Hf(-3)", "note": "The F has 1 Hf at 2.14 Å, 1 Zr at 2.16 Å and 3 O at 2.46 to 2.76 Å. The site of O that holds F is of kind 3 of 4, which has 2 Hf at 2.04 to 2.13 Å and 1 Zr at 2.17 Å in the perfect crystal.", "r²SCAN": -1.82, "HSE06": -1.83, "PBEsol": -1.73}, {"member": "F_O–v_O(+1)", "note": "The F has 2 Hf at 2.15 to 2.28 Å, 1 Zr at 2.31 Å and 5 O at 2.49 to 2.71 Å. The empty site of O is of kind 1 of 4, which has 2 Hf at 2.12 to 2.24 Å and 2 Zr at 2.15 to 2.26 Å in the perfect crystal. The site of O that holds F is of kind 3 of 4, which has 2 Hf at 2.04 to 2.13 Å and 1 Zr at 2.17 Å in the perfect crystal.", "r²SCAN": -0.07, "HSE06": -0.07, "PBEsol": -0.06}, {"member": "F_O–v_O(-3)", "note": "The F has 1 Hf at 2.14 Å, 2 Zr at 2.23 to 2.27 Å and 6 O at 2.51 to 2.77 Å. The empty site of O is of kind 3 of 4, which has 2 Hf at 2.04 to 2.13 Å and 1 Zr at 2.17 Å in the perfect crystal. The site of O that holds F is of kind 4 of 4, which has 2 Zr at 2.04 to 2.16 Å and 1 Hf at 2.13 Å in the perfect crystal. With the hole the far atoms feel only part of the charge that they do of a hole in the perfect crystal (65% in PBEsol). So some charge may have fallen towards that hole, or another final state may lie close by, and this shift is less sure.", "r²SCAN": -1.0, "HSE06": -1.05, "PBEsol": -0.9}, {"member": "F_O–v_Zr(-1)", "note": "The F has 2 Hf at 2.06 to 2.13 Å and 3 O at 2.61 to 2.66 Å. The site of O that holds F is of kind 3 of 4, which has 2 Hf at 2.04 to 2.13 Å and 1 Zr at 2.17 Å in the perfect crystal.", "r²SCAN": -1.05, "HSE06": -1.08, "PBEsol": -0.99}, {"member": "F_O–v_Zr(-3)", "note": "The F has 1 Hf at 2.11 Å, 1 Zr at 2.19 Å and 2 O at 2.46 to 2.71 Å. The site of O that holds F is of kind 4 of 4, which has 2 Zr at 2.04 to 2.16 Å and 1 Hf at 2.13 Å in the perfect crystal.", "r²SCAN": -1.83, "HSE06": -1.85, "PBEsol": -1.73}], "agreement": {"margin": 0.1, "all methods": {"on_each_member's_sign": {"agree": 33, "disagree": 0, "too_close_to_tell": 3}, "on_each_pair's_order": {"agree": 510, "disagree": 0, "too_close_to_tell": 120}}, "HSE06 against r²SCAN": {"on_each_member's_sign": {"agree": 33, "disagree": 0, "too_close_to_tell": 3}, "on_each_pair's_order": {"agree": 524, "disagree": 0, "too_close_to_tell": 106}, "mean_difference": -0.0217, "mean_absolute_difference_as_percent_of_the_mean_size": 4.0, "mean_absolute_difference_in_changes_between_members_as_percent_of_their_mean_size": 8.0}, "PBEsol against r²SCAN": {"on_each_member's_sign": {"agree": 33, "disagree": 0, "too_close_to_tell": 3}, "on_each_pair's_order": {"agree": 518, "disagree": 0, "too_close_to_tell": 112}, "mean_difference": 0.0503, "mean_absolute_difference_as_percent_of_the_mean_size": 7.3, "mean_absolute_difference_in_changes_between_members_as_percent_of_their_mean_size": 8.4}}}]}